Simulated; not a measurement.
{"formula": "La4Ge3Si", "space_group": "Pmm2", "property": "magnetic ground state among collinear orders", "method": {"name": "r²SCAN", "program": "dft", "known_error": "On metals with no moment on V to Ni or in an f shell in our tests, it told rightly whether a magnet has a net moment or is an antiferromagnet in 4 of 7, gave moments to 7 of 18 that have no magnetic order, and made weak magnets' moments several times too large. Its competing phases and elements may have used any of our builds. Put on one zero, their energies agreed within 0.13 meV per atom in nine of ten, but about one magnetic run in fifty ended in another state."}, "notes": ["The moments are spins alone, and a site's is that within a sphere whose radius is about 0.4 of its atom's shortest bond.", "A label such as La1 counts that element's sites, in the structure's order.", "The polarisation is averaged over about 0.1 eV.", "r²SCAN can give a metal moments that are too large, or that the real one lacks, and can choose the wrong order."], "caution": "Some of these results are doubtful; see the notes after them.", "structure": {"cell": {"a": 4.095, "b": 4.582, "c": 11.403}, "sites": [["La", "1a", 0, 0, 0], ["La", "1b", 0, 0.5, 0.5007], ["La", "1c", 0.5, 0, 0.7196], ["La", "1d", 0.5, 0.5, 0.217], ["Ge", "1a", 0, 0, 0.2849], ["Ge", "1b", 0, 0.5, 0.789], ["Ge", "1c", 0.5, 0, 0.4343], ["Si", "1d", 0.5, 0.5, 0.9306]], "relaxed_in": "r²SCAN", "starting_structure": "a guess, made by putting other elements into another crystal's structure, and relaxing or resizing it with learned potentials"}, "values": {"magnetic_order": "ferrimagnetic", "kind_of_order_is_decided_in_this_method": false, "net_moment_μB_per_formula_unit": 0.02, "magnetisation_T": 0.001, "site_moments_μB": {"La1": -0.14, "La2": 0.14, "La3": 0.15, "La4": -0.14}, "spin_polarisation_at_fermi_level_percent": 0, "list_of_orders": [{"order": "weak moments", "energy_meV_per_magnetic_atom": -10.0}, {"order": "parallel spins", "energy_meV_per_magnetic_atom": 0}, {"order": "no moments", "energy_meV_per_magnetic_atom": 17.3}]}, "ground_state": {"method": "r²SCAN", "program": "dft", "energy_above_hull_meV_per_atom": 23}, "notes_on_the_results": {"notes": ["By their coarse meshes of k-points, the list's energies can be several meV off.", "The magnetic order is undecided, since a rougher run with opposed spins, which are slight within the atomic spheres, ended near or below parallel spins and wasn't followed up. The values are for the lowest of the other states. Spins are opposed in all of the La1–La3 pairs at 3.80 Å and in all of the La2–La4 pairs at 3.83 Å.", "This is the lowest state, but for one that is told of below, found from seven collinear starts. The list's distances and energies, per La, are from rougher runs with fewer k-points, on the structure relaxed from parallel spins. With the full k-points, and relaxed only where that promised a gain, the best other state whose large spins aren't parallel, which has no moments, lies 22 meV per La higher. One rougher run, whose opposed spins are slight within the atomic spheres, ended 10.0 meV per La below parallel spins, and isn't counted among the other states. So parallel spins may lead by less or not at all."]}}